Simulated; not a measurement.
{"material": "I4/mcm W₅Si₃(100) on Ia-3 Sc₂O₃(100)", "family": "metals on semiconductors and insulators", "design": {"substrate": "Sc2O3", "film": "W5Si3", "fit": 1}, "method": "One abrupt interface between two stoichiometric slabs in vacuum, at 0 K, with the film strained to the substrate. Indices are on the axes of each space group's standard setting. Each crystal was relaxed beforehand in r²SCAN+rVV10 in VASP. The learned potential PET-MAD ranked its faces and endings, and with D3 chose the arrangement, and but for magnetic metals and some other magnets set the film's thinning and inner displacements and each slab's far face, which DFT holds as they are. r²SCAN+rVV10 in our DFT code (PAW, 480 eV, dipole correction) relaxed up to 6 Å on each side of the interface, and the same atoms of each slab alone, for up to three pairs of endings. The values are those of the pair with the highest work of separation less the cost of its two cuts, which is the potential's less what the bare slabs gain in DFT. Band edges are those of the unstrained bulk crystals in HSE06, plus any spin–orbit shift from r²SCAN in VASP, lined up by the atoms' potentials in each slab's middle, and followed to the interface along any field there.", "check_against_measurements": {"summary": "The barriers were compared with published measurements on 249 pairs, whatever face was measured and with a pair's two barriers related by its measured gap, and were 0.45 eV off for electrons and 0.53 for holes (root mean square), with the largest misses on wide gaps. Their differences between two substrates under one metal beat predicting none, though for electrons only narrowly without the gaps of over 5 eV, but those between two metals on one substrate didn't: they were 0.44 eV off against 0.38, though 70% of those measured at 0.2 eV or more had the right sign. The works were compared with those of 62 pairs, mostly from liquid drops on ceramics or glass and then raised by 28% (the median by which the solid metals' calculated surface energies exceed their liquids' measured surface tensions), and were 0.76 J/m² too high on average, most of all on nitrides, SiC and diamond, and their differences were worse than predicting none (1.04 against 0.54 J/m²). The dipole is unchecked. Where two metals' barriers were calculated to differ by 0.65 eV or more, the measured difference was typically a third of that, so a ranking of metals is the calculation's, and may not hold in real contacts. The 25 electron barriers that were calculated at 0.6 eV or less, with 1.5 eV or more for holes, were 0.5 eV too low on average. About a fifth of the library was added after this comparison: most of its magnets, ordered alloys and semimetals, every crystal of over 24 atoms, and those with Pr, Nd or a noble gas. Eleven electron barriers with those metals, seven of them Cr's, were then 0.77 eV off, or 0.43 without Cr on BN, which was 2.2 eV too low. Three more were stopped unfinished.", "properties": {"electron barrier": {"bar": "missed, with an error in a change of substrate of 0.63 eV, against a bar of 0.40 and 1.31 for predicting no change", "least_change_taken_as_resolved": "0.65 eV"}, "hole barrier": {"bar": "missed, with an error in a change of substrate of 0.80 eV, against a bar of 0.40 and 1.71 for predicting no change", "least_change_taken_as_resolved": "0.8 eV"}}, "failed": {"a barrier's change between two metals on one substrate": "an error of 0.44 eV, against a bar of 0.40 and 0.38 for predicting no change", "work of separation": "an error in a change of 1.04 J/m², against a bar of 0.45 and 0.54 for predicting no change"}}, "known_limit": "Against measurements of liquid metals on crystals with a gap, this method's works of separation did worse than predicting no change. They are those of ideal, clean faces, and can be many times the measured ones, above all on diamond, SiC and nitrides.", "warnings": ["Only those faces of Sc₂O₃ that have small cells were tried, so it may have one of lower energy.", "Nothing tests how far the two crystals would react in time, or whether this interface could be grown. Other faces, endings or oxygen contents can give very different values."], "caution": "Some of these results are doubtful; see the notes after them.", "substrate": {"formula": "Sc2O3", "space_group": "Ia-3", "lattice_lengths_A": [9.841, 9.841, 9.841], "face": "(100)", "cells_in_the_ending": 1, "outer_planes_before_relaxing": "O, Sc₂ at 1.2 Å, Sc₂ at 1.5 Å, O₇ at 2.3 Å (the cut goes through a plane of O₈, and leaves it partly filled, with O)", "on_the_relaxed_bare_face": "each element's outermost atom lies at a depth of 0.0 Å for O and 1.2 Å for Sc", "hse06_gap_eV": 5.69, "r2scan_rvv10_gap_without_spin_orbit_coupling_eV": 4.42, "spin_orbit_coupling_included": false, "bare_ionisation_energy_eV": 6.22, "bare_electron_affinity_eV": 0.53}, "film": {"formula": "W5Si3", "space_group": "I4/mcm", "lattice_lengths_A": [9.595, 9.595, 4.925], "face": "(100)", "cells_in_the_ending": 1, "outer_planes_before_relaxing": "W₂, Si₂ at 1.0 Å, W₂ at 1.9 Å, W₂Si₂ at 2.7 Å", "on_the_relaxed_bare_face": "each element's outermost atom lies at a depth of 0.0 Å for W and 0.5 Å for Si", "note": "The lattice lengths are the unstrained crystal's, and the bare levels the strained film's.", "bare_work_function_eV": 4.46}, "fit": "2 cells of W₅Si₃(100) on 1 of Sc₂O₃(100), with [001] along [001], in 96.9 Å² and 256 atoms; the film is strained by +2.6% and −0.1% in the plane and −0.7% along its normal", "values": {"electron_barrier_eV": 1.46, "hole_barrier_eV": 4.22, "work_of_separation_J_per_m2": 2.04, "shortest_distance_across_A": 1.91, "interface_dipole_eV": 2.46}, "standard_errors": {}, "definitions": {"electron_barrier_eV": "The substrate's conduction edge less the Fermi level.", "hole_barrier_eV": "The Fermi level less the substrate's valence edge.", "work_of_separation_J_per_m2": "The energy to part the interface into two relaxed slabs, with the film still strained.", "shortest_distance_across_A": "The shortest distance between an atom of the substrate and one of the film.", "interface_dipole_eV": "How far joining raises the film's levels against the substrate's, from where a common vacuum level puts them."}, "search": ["the learned potential PET-MAD, with D3's dispersion, relaxed 32 placings of 2 pairs of endings, and has a work of separation of 2.16 J/m² for this one", "Sc₂O₃ ends, before relaxing and in one cell of its face, in O, Sc₂ at 1.2 Å, Sc₂ at 1.5 Å, O₇ at 2.3 Å (the cut goes through a plane of O₈, and leaves it partly filled, with O)", "W₅Si₃ ends, before relaxing and in one cell of its face, in W₂, Si₂ at 1.0 Å, W₂ at 1.9 Å, W₂Si₂ at 2.7 Å"], "other_endings": ["in the same DFT with Sc₂O₃ ending in O₂, Sc₂ at 1.2 Å, Sc₂ at 1.5 Å, O₆ at 2.3 Å (the cut goes through a plane of O₈, and leaves it partly filled, with O₂), which ranks 0.62 J/m² behind: electron barrier 1.50 eV, hole barrier 4.18 eV, dipole +0.74 eV and work of separation 1.31 J/m², with a bare ionisation energy of 7.90 eV for Sc₂O₃ and Si–O nearest across (its joined cell's furthest atom, of Si, moved 0.95 Å)"], "bonding": "shortest distance across 1.91 Å (W–O, the film's atom first); contacts within 1.17 times their covalent radii and 0.7 Å of both atoms' shortest: W–O 5.2 per nm² at 1.91–2.29 Å, W–Sc 4.1 per nm² at 2.64–3.78 Å, Si–Sc 5.2 per nm² at 2.66–3.28 Å", "structure": {"cell_A": [[9.841, 0.0, 0.0], [0.0, 9.841, 0.0], [0.0, 0.0, 50.4]], "symbols": "O Sc Sc Sc Sc O O O O O O O O O O O Sc Sc Sc Sc Sc Sc Sc Sc O O O O O O O O O O O O Sc Sc Sc Sc Sc Sc Sc Sc O O O O O O O O O O O O Sc Sc Sc Sc Sc Sc Sc Sc O O O O O O O O O O O O Sc Sc Sc Sc Sc Sc Sc Sc O O O O O O O O O O O O Sc Sc Sc Sc Sc Sc Sc Sc O O O O O O O O O O O O Sc Sc Sc Sc Sc Sc Sc Sc O O O O O O O O O O O O Sc Sc Sc Sc Sc Sc Sc Sc O O O O O O O O O O O Sc Sc Sc Sc O W W Si Si W W W W Si Si W W Si Si W W W W Si Si W W W W Si Si W W Si Si W W W W Si Si W W W W Si Si W W Si Si W W W W Si Si W W W W Si Si W W Si Si W W W W Si Si W W W W Si Si W W Si Si W W W W Si Si W W W W Si Si W W Si Si W W", "substrate_atoms": 160, "positions_from_the_learned_potential_A": [[8.39, 6.14, 7.4], [4.57, 7.18, 8.59], [9.37, 7.32, 8.56], [2.41, 0.12, 8.91], [7.64, 4.93, 8.77], [1.34, 8.16, 9.11], [8.88, 3.5, 9.46], [6.15, 6.56, 9.38], [3.66, 1.53, 9.4], [3.5, 5.94, 9.5], [8.45, 8.69, 9.56], [6.58, 0.97, 9.59], [6.22, 3.91, 9.86], [1.18, 1.06, 10.01], [8.75, 6.11, 10.05], [3.91, 8.7, 9.61], [7.35, 7.49, 10.86], [7.42, 2.4, 10.57], [2.57, 2.32, 10.9], [2.43, 7.29, 10.79], [5.1, 0.45, 10.61], [9.69, 4.53, 10.96], [9.76, 9.53, 10.85], [5.03, 5.15, 10.8], [8.8, 1.18, 11.77], [3.89, 3.72, 11.74], [5.93, 8.7, 11.74], [1.1, 6.07, 11.71], [3.43, 1.04, 12.11], [1.53, 8.73, 12.02], [6.45, 6.02, 12.09], [8.31, 3.84, 12.15], [3.75, 6.43, 12.16], [6.11, 1.56, 12.17], [8.65, 8.36, 12.25], [1.2, 3.4, 12.07], [2.49, 4.91, 12.89], [7.33, 0.06, 12.9], [9.48, 2.44, 13.26], [0.35, 7.39, 13.25], [5.26, 7.39, 13.23], [4.62, 2.43, 13.25], [7.37, 4.92, 13.61], [2.47, 9.83, 13.59], [6.09, 3.4, 14.31], [3.75, 8.32, 14.31], [1.17, 1.52, 14.31], [8.67, 6.44, 14.31], [6.44, 8.78, 14.41], [8.32, 1.07, 14.41], [3.4, 3.85, 14.41], [1.52, 5.99, 14.41], [1.07, 8.67, 14.76], [5.99, 6.09, 14.76], [3.85, 1.17, 14.76], [8.78, 3.75, 14.76], [2.46, 2.46, 15.7], [2.46, 7.38, 15.7], [7.38, 7.38, 15.7], [7.38, 2.46, 15.7], [0.0, 5.27, 15.7], [4.92, 9.49, 15.7], [4.92, 4.57, 15.7], [0.0, 0.35, 15.7], [3.85, 6.09, 16.64], [8.78, 8.67, 16.64], [1.07, 3.75, 16.64], [5.99, 1.17, 16.64], [8.32, 5.99, 16.99], [6.44, 3.85, 16.99], [1.52, 1.07, 16.99], [3.4, 8.78, 16.99], [8.67, 1.52, 17.09], [1.17, 6.44, 17.09], [3.75, 3.4, 17.09], [6.09, 8.32, 17.09], [7.38, 0.0, 17.81], [2.46, 4.92, 17.81], [4.57, 7.38, 18.16], [5.27, 2.46, 18.16], [0.35, 2.46, 18.16], [9.49, 7.38, 18.16], [2.46, 0.0, 18.51], [7.38, 4.92, 18.51], [1.17, 8.32, 19.23], [8.67, 3.4, 19.23], [6.09, 6.44, 19.23], [3.75, 1.52, 19.23], [1.52, 3.85, 19.33], [3.4, 5.99, 19.33], [8.32, 8.78, 19.33], [6.44, 1.07, 19.33], [5.99, 3.75, 19.68], [1.07, 1.17, 19.68], [8.78, 6.09, 19.68], [3.85, 8.67, 19.68], [7.38, 7.38, 20.62], [7.38, 2.46, 20.62], [2.46, 2.46, 20.62], [2.46, 7.38, 20.62], [4.92, 0.35, 20.62], [0.0, 4.57, 20.62], [0.0, 9.49, 20.62], [4.92, 5.27, 20.62], [8.78, 1.17, 21.56], [3.85, 3.75, 21.56], [5.99, 8.67, 21.56], [1.07, 6.09, 21.56], [3.4, 1.07, 21.91], [1.52, 8.78, 21.91], [6.44, 5.99, 21.91], [8.32, 3.85, 21.91], [3.75, 6.44, 22.02], [6.09, 1.52, 22.02], [8.67, 8.32, 22.02], [1.17, 3.4, 22.02], [2.48, 4.9, 22.7], [7.39, 0.03, 22.69], [9.5, 2.45, 23.04], [0.37, 7.41, 23.06], [5.25, 7.38, 23.04], [4.56, 2.47, 23.04], [7.39, 4.96, 23.39], [2.46, 9.82, 23.39], [6.09, 3.49, 24.04], [3.75, 8.31, 24.17], [1.17, 1.47, 24.1], [8.71, 6.47, 24.32], [6.45, 8.81, 24.26], [8.3, 1.08, 24.24], [3.39, 3.79, 24.23], [1.55, 6.02, 24.22], [1.04, 8.66, 24.61], [6.03, 6.15, 24.6], [3.87, 1.13, 24.54], [8.78, 3.8, 24.56], [2.47, 2.34, 25.49], [2.5, 7.41, 25.6], [7.33, 7.49, 25.46], [7.34, 2.6, 25.43], [0.17, 5.24, 25.38], [4.86, 9.5, 25.5], [4.9, 4.62, 25.46], [0.02, 0.35, 25.51], [3.64, 5.92, 26.27], [8.76, 8.74, 26.7], [1.11, 3.71, 26.27], [5.89, 1.28, 26.43], [6.37, 3.88, 26.74], [1.38, 1.13, 26.79], [3.45, 8.92, 26.83], [8.58, 1.72, 26.82], [1.08, 6.4, 26.97], [3.74, 3.25, 26.96], [6.11, 8.22, 26.89], [7.28, 0.19, 27.32], [2.42, 4.76, 27.45], [5.34, 2.69, 27.92], [0.31, 2.33, 27.89], [1.12, 3.94, 28.84], [1.32, 8.52, 43.0], [3.78, 7.24, 43.0], [3.78, 9.69, 42.38], [1.32, 6.07, 42.38], [3.78, 5.24, 41.36], [1.32, 0.69, 41.36], [5.01, 7.88, 40.64], [2.55, 7.88, 40.64], [5.01, 2.97, 40.98], [2.55, 2.97, 40.98], [3.78, 0.79, 40.03], [1.32, 5.14, 40.02], [3.78, 6.21, 39.06], [1.33, 9.56, 39.06], [3.78, 3.65, 38.64], [1.32, 2.28, 38.65], [1.32, 7.11, 38.07], [3.78, 8.66, 38.08], [1.32, 4.61, 37.56], [3.78, 1.31, 37.56], [1.32, 0.24, 36.67], [3.78, 5.69, 36.67], [2.55, 2.96, 35.96], [5.01, 2.96, 35.96], [2.55, 7.88, 35.96], [5.01, 7.88, 35.96], [1.32, 5.69, 35.25], [3.78, 0.24, 35.25], [1.32, 1.32, 34.37], [3.79, 4.61, 34.34], [1.32, 8.66, 33.85], [3.79, 7.11, 33.85], [3.81, 2.25, 33.3], [1.32, 3.66, 33.32], [3.79, 9.56, 32.85], [1.32, 6.18, 32.85], [3.75, 5.15, 31.88], [1.32, 0.76, 31.95], [5.01, 7.91, 31.29], [2.55, 7.85, 31.33], [5.0, 2.96, 30.96], [2.57, 2.93, 31.1], [3.73, 0.71, 30.56], [6.19, 5.22, 30.51], [3.85, 6.24, 29.55], [6.13, 9.73, 29.68], [6.23, 7.39, 28.8], [3.63, 8.65, 28.71], [6.24, 8.52, 43.0], [8.7, 7.24, 43.0], [8.7, 9.69, 42.38], [6.24, 6.07, 42.38], [8.7, 5.24, 41.36], [6.24, 0.69, 41.36], [0.09, 7.88, 40.64], [7.47, 7.88, 40.64], [0.09, 2.97, 40.98], [7.47, 2.97, 40.98], [8.7, 0.79, 40.03], [6.24, 5.14, 40.02], [8.7, 6.21, 39.06], [6.25, 9.56, 39.06], [8.7, 3.65, 38.64], [6.24, 2.28, 38.65], [6.24, 7.11, 38.07], [8.7, 8.66, 38.08], [6.24, 4.61, 37.56], [8.7, 1.31, 37.56], [6.24, 0.24, 36.67], [8.7, 5.69, 36.67], [7.47, 2.96, 35.96], [0.09, 2.96, 35.96], [7.47, 7.88, 35.96], [0.09, 7.88, 35.96], [6.24, 5.69, 35.25], [8.7, 0.24, 35.25], [6.24, 1.33, 34.37], [8.69, 4.61, 34.33], [6.24, 8.66, 33.84], [8.7, 7.12, 33.84], [8.67, 2.25, 33.29], [6.24, 3.67, 33.26], [8.71, 9.57, 32.83], [6.26, 6.21, 32.82], [8.72, 5.12, 31.85], [6.26, 0.8, 31.96], [0.1, 7.83, 31.33], [7.47, 7.93, 31.29], [0.05, 2.91, 31.09], [7.48, 2.95, 30.91], [8.77, 0.67, 30.48], [1.34, 5.16, 30.42], [8.51, 6.15, 29.56], [1.35, 9.63, 29.61], [1.34, 7.22, 28.78], [8.94, 8.47, 28.77]], "relaxed_positions_A": [[8.39, 6.14, 7.4], [4.57, 7.18, 8.59], [9.37, 7.32, 8.56], [2.41, 0.12, 8.91], [7.64, 4.93, 8.77], [1.34, 8.16, 9.11], [8.88, 3.5, 9.46], [6.15, 6.56, 9.38], [3.66, 1.53, 9.4], [3.5, 5.94, 9.5], [8.45, 8.69, 9.56], [6.58, 0.97, 9.59], [6.22, 3.91, 9.86], [1.18, 1.06, 10.01], [8.75, 6.11, 10.05], [3.91, 8.7, 9.61], [7.35, 7.49, 10.86], [7.42, 2.4, 10.57], [2.57, 2.32, 10.9], [2.43, 7.29, 10.79], [5.1, 0.45, 10.61], [9.69, 4.53, 10.96], [9.76, 9.53, 10.85], [5.03, 5.15, 10.8], [8.8, 1.18, 11.77], [3.89, 3.72, 11.74], [5.93, 8.7, 11.74], [1.1, 6.07, 11.71], [3.43, 1.04, 12.11], [1.53, 8.73, 12.02], [6.45, 6.02, 12.09], [8.31, 3.84, 12.15], [3.75, 6.43, 12.16], [6.11, 1.56, 12.17], [8.65, 8.36, 12.25], [1.2, 3.4, 12.07], [2.49, 4.91, 12.89], [7.33, 0.06, 12.9], [9.48, 2.44, 13.26], [0.35, 7.39, 13.25], [5.26, 7.39, 13.23], [4.62, 2.43, 13.25], [7.37, 4.92, 13.61], [2.47, 9.83, 13.59], [6.09, 3.4, 14.31], [3.75, 8.32, 14.31], [1.17, 1.52, 14.31], [8.67, 6.44, 14.31], [6.44, 8.78, 14.41], [8.32, 1.07, 14.41], [3.4, 3.85, 14.41], [1.52, 5.99, 14.41], [1.07, 8.67, 14.76], [5.99, 6.09, 14.76], [3.85, 1.17, 14.76], [8.78, 3.75, 14.76], [2.46, 2.46, 15.7], [2.46, 7.38, 15.7], [7.38, 7.38, 15.7], [7.38, 2.46, 15.7], [0.0, 5.27, 15.7], [4.92, 9.49, 15.7], [4.92, 4.57, 15.7], [0.0, 0.35, 15.7], [3.85, 6.09, 16.64], [8.78, 8.67, 16.64], [1.07, 3.75, 16.64], [5.99, 1.17, 16.64], [8.32, 5.99, 16.99], [6.44, 3.85, 16.99], [1.52, 1.07, 16.99], [3.4, 8.78, 16.99], [8.67, 1.52, 17.09], [1.17, 6.44, 17.09], [3.75, 3.4, 17.09], [6.09, 8.32, 17.09], [7.38, 0.0, 17.81], [2.46, 4.92, 17.81], [4.57, 7.38, 18.16], [5.27, 2.46, 18.16], [0.35, 2.46, 18.16], [9.49, 7.38, 18.16], [2.46, 0.0, 18.51], [7.38, 4.92, 18.51], [1.17, 8.32, 19.23], [8.67, 3.4, 19.23], [6.09, 6.44, 19.23], [3.75, 1.52, 19.23], [1.52, 3.85, 19.33], [3.4, 5.99, 19.33], [8.32, 8.78, 19.33], [6.44, 1.07, 19.33], [5.99, 3.75, 19.68], [1.07, 1.17, 19.68], [8.78, 6.09, 19.68], [3.85, 8.67, 19.68], [7.38, 7.38, 20.62], [7.38, 2.46, 20.62], [2.46, 2.46, 20.62], [2.46, 7.38, 20.62], [4.92, 0.35, 20.62], [0.0, 4.57, 20.62], [0.0, 9.49, 20.62], [4.92, 5.27, 20.62], [8.78, 1.17, 21.56], [3.85, 3.75, 21.56], [5.99, 8.67, 21.56], [1.07, 6.09, 21.56], [3.4, 1.07, 21.91], [1.52, 8.78, 21.91], [6.44, 5.99, 21.91], [8.32, 3.85, 21.91], [3.75, 6.44, 22.02], [6.09, 1.52, 22.02], [8.67, 8.32, 22.02], [1.17, 3.4, 22.02], [2.48, 4.9, 22.73], [7.39, 0.03, 22.71], [9.5, 2.45, 23.07], [0.37, 7.41, 23.09], [5.26, 7.38, 23.07], [4.57, 2.47, 23.06], [7.41, 4.96, 23.42], [2.47, 9.82, 23.42], [6.11, 3.47, 24.05], [3.76, 8.32, 24.17], [1.18, 1.48, 24.1], [8.72, 6.47, 24.32], [6.47, 8.8, 24.26], [8.31, 1.09, 24.24], [3.41, 3.8, 24.22], [1.55, 6.01, 24.22], [1.06, 8.67, 24.61], [6.04, 6.14, 24.59], [3.89, 1.14, 24.54], [8.81, 3.8, 24.56], [2.5, 2.35, 25.52], [2.51, 7.43, 25.64], [7.36, 7.51, 25.5], [7.38, 2.59, 25.48], [0.18, 5.24, 25.43], [4.9, 9.51, 25.52], [4.93, 4.61, 25.49], [0.02, 0.35, 25.55], [3.66, 5.93, 26.23], [8.71, 8.76, 26.63], [1.17, 3.73, 26.28], [5.93, 1.29, 26.45], [6.42, 3.9, 26.76], [1.42, 1.13, 26.77], [3.44, 8.96, 26.79], [8.64, 1.73, 26.85], [1.09, 6.4, 26.96], [3.8, 3.26, 26.97], [6.07, 8.22, 26.87], [7.3, 0.19, 27.38], [2.49, 4.77, 27.48], [5.4, 2.71, 27.95], [0.38, 2.32, 27.93], [1.16, 3.99, 28.8], [1.18, 8.51, 43.02], [3.64, 7.23, 43.02], [3.65, 9.67, 42.4], [1.18, 6.06, 42.4], [3.65, 5.22, 41.38], [1.18, 0.68, 41.38], [4.88, 7.87, 40.65], [2.41, 7.87, 40.66], [4.87, 2.95, 41.0], [2.41, 2.95, 41.0], [3.64, 0.78, 40.05], [1.18, 5.13, 40.04], [3.64, 6.19, 39.08], [1.19, 9.55, 39.08], [3.64, 3.64, 38.66], [1.18, 2.27, 38.67], [1.18, 7.1, 38.09], [3.64, 8.64, 38.1], [1.18, 4.6, 37.58], [3.64, 1.3, 37.58], [1.19, 0.23, 36.69], [3.64, 5.68, 36.69], [2.41, 2.95, 35.98], [4.87, 2.95, 35.98], [2.41, 7.87, 35.98], [4.87, 7.87, 35.98], [1.18, 5.68, 35.27], [3.64, 0.22, 35.27], [1.18, 1.28, 34.4], [3.66, 4.61, 34.37], [1.18, 8.61, 33.85], [3.66, 7.11, 33.85], [3.66, 2.25, 33.34], [1.16, 3.63, 33.38], [3.63, 9.55, 32.86], [1.18, 6.16, 32.87], [3.6, 5.13, 31.89], [1.17, 0.73, 31.98], [4.88, 7.93, 31.29], [2.41, 7.81, 31.3], [4.84, 2.93, 30.99], [2.41, 2.92, 31.14], [3.59, 0.69, 30.58], [6.04, 5.2, 30.57], [3.76, 6.26, 29.59], [5.96, 9.75, 29.66], [6.06, 7.4, 28.8], [3.49, 8.62, 28.67], [6.1, 8.51, 43.02], [8.56, 7.23, 43.02], [8.57, 9.67, 42.4], [6.1, 6.06, 42.4], [8.57, 5.22, 41.38], [6.1, 0.68, 41.38], [-0.05, 7.87, 40.65], [7.34, 7.87, 40.66], [-0.05, 2.95, 41.0], [7.33, 2.95, 41.0], [8.56, 0.78, 40.05], [6.1, 5.13, 40.04], [8.56, 6.19, 39.08], [6.11, 9.55, 39.08], [8.56, 3.64, 38.66], [6.1, 2.27, 38.67], [6.1, 7.1, 38.09], [8.56, 8.64, 38.1], [6.1, 4.6, 37.58], [8.56, 1.3, 37.58], [6.11, 0.23, 36.69], [8.56, 5.68, 36.69], [7.33, 2.95, 35.98], [-0.05, 2.95, 35.98], [7.33, 7.87, 35.98], [-0.05, 7.87, 35.98], [6.1, 5.68, 35.27], [8.56, 0.22, 35.27], [6.11, 1.32, 34.41], [8.54, 4.61, 34.36], [6.1, 8.67, 33.86], [8.55, 7.1, 33.85], [8.54, 2.25, 33.33], [6.11, 3.66, 33.29], [8.59, 9.53, 32.84], [6.11, 6.22, 32.83], [8.59, 5.13, 31.86], [6.13, 0.77, 31.99], [-0.05, 7.78, 31.29], [7.34, 7.9, 31.26], [-0.08, 2.91, 31.12], [7.32, 2.94, 30.96], [8.6, 0.67, 30.52], [1.19, 5.15, 30.47], [8.27, 6.13, 29.53], [1.23, 9.59, 29.67], [1.27, 7.22, 28.75], [8.83, 8.5, 28.9]], "largest_force_eV_per_A": 0.073}, "notes_on_the_results": {"warnings": ["The slab of Sc₂O₃ carries a field, by which its levels are put 0.19 eV lower at the interface than in its middle. The values are less sure for that.", "Sc₂O₃'s bare levels, and so the dipole, are those of its partly filled plane, and may be far from a real surface's. So may the line-up, where the crystals hardly bond."]}, "run_times": ["structure search with the learned potential PET-MAD and D3 (256 atoms): 1,364 s on 16 vCPUs (AMD EPYC).", "r²SCAN+rVV10 potentials and edges of a bulk crystal in our DFT code (40 atoms): 10 s on 16 vCPUs (Intel Xeon).", "HSE06 band edges of a bulk crystal in our DFT code (40 atoms): 41 s on 60 vCPUs (AMD EPYC).", "r²SCAN+rVV10 relaxation of a slab in our DFT code, 5 runs (96 to 256 atoms): 138 to 1,694 s each on 16 vCPUs (AMD EPYC).", "r²SCAN+rVV10 single point of a slab in our DFT code, 2 runs (256 atoms): 382 to 623 s each on 60 vCPUs (AMD EPYC).", "r²SCAN+rVV10 single point of a slab in our DFT code, 3 runs (96 to 160 atoms): 134 to 249 s each on 16 vCPUs (AMD EPYC)."]}